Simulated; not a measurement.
{"material": "P4₂/mbc PdSe(001) on I-42m Cu₂WS₄(001)", "family": "junctions of semiconductors and insulators", "design": {"substrate": "Cu2WS4", "film": "PdSe", "fit": 1}, "method": "One abrupt interface between two stoichiometric slabs in vacuum, at 0 K, with the film strained to the substrate. Indices are on the axes of each space group's standard setting. Each crystal was relaxed beforehand in r²SCAN+rVV10 in VASP. The learned potential PET-MAD ranked its faces and endings, and with D3 chose the arrangement, and but for magnetic metals and some other magnets set the film's thinning and inner displacements and each slab's far face, which DFT holds as they are. r²SCAN+rVV10 in our DFT code (PAW, 480 eV, dipole correction) relaxed up to 6 Å on each side of the interface, and the same atoms of each slab alone, for up to three pairs of endings. The values are those of the pair with the highest work of separation less the cost of its two cuts, which is the potential's less what the bare slabs gain in DFT. Band edges are those of the unstrained bulk crystals in HSE06, plus any spin–orbit shift from r²SCAN in VASP, lined up by the atoms' potentials in each slab's middle, and followed to the interface along any field there.", "check_against_measurements": {"summary": "The valence offsets were compared with published measurements on 103 pairs, whatever face was measured, and the conduction offsets on 40, many of them derived from measured gaps. They were 0.91 and 0.93 eV off (root mean square). Half of the valence offsets were within 0.38 eV, but 19 missed by over 1 eV, and the worst by 3.9 eV. Sorted afterwards, those with a face that is said to be made neutral by a partly filled plane, or with a warning of a field, did no better than predicting no change, and those with a gap of over 6 eV were about 1.2 eV off. The work and the dipole are unchecked. About a fifth of the library was added after this comparison: most of its magnets, ordered alloys and semimetals, every crystal of over 24 atoms, and those with Pr, Nd or a noble gas.", "properties": {"valence offset": {"bar": "missed, with a mean error in a change of 0.92 eV, against a bar of 0.35 and 1.76 for predicting no change", "least_change_taken_as_resolved": "0.95 eV"}, "conduction offset": {"bar": "missed, with a mean error in a change of 0.70 eV, against a bar of 0.35 and 1.42 for predicting no change", "least_change_taken_as_resolved": "0.95 eV"}}}, "known_limit": "Our DFT code often warns that a k-mesh, which is shifted off Γ, lacks the crystal's symmetry. For 107 bulk crystals with that warning, the HSE06 gaps were within 0.1 eV of VASP's. Its effect on the slabs is untested.", "warnings": ["Only those faces of PdSe that have small cells were tried, so it may have one of lower energy.", "Nothing tests how far the two crystals would react in time, or whether this interface could be grown. Other faces, endings or oxygen contents can give very different values."], "caution": "Some of these results are doubtful; see the notes after them.", "substrate": {"formula": "Cu2WS4", "space_group": "I-42m", "lattice_lengths_A": [5.397, 5.397, 10.104], "face": "(001)", "cells_in_the_ending": 1, "outer_planes_before_relaxing": "S₂, Cu₂W at 1.3 Å, S₂ at 2.6 Å", "on_the_relaxed_bare_face": "each element's outermost atom lies at a depth of 0.0 Å for S, 1.3 Å for W and 1.3 Å for Cu", "hse06_gap_eV": 2.3, "r2scan_rvv10_gap_without_spin_orbit_coupling_eV": 1.61, "spin_orbit_coupling_included": true, "bare_ionisation_energy_eV": 6.33, "bare_electron_affinity_eV": 4.02}, "film": {"formula": "PdSe", "space_group": "P4_2/mbc", "lattice_lengths_A": [11.649, 11.649, 7.026], "face": "(001)", "cells_in_the_ending": 1, "outer_planes_before_relaxing": "Pd₄, Pd₄Se₈ at 1.7 Å, Se₄ at 1.9 Å (the cut goes through a plane of Pd₈, and leaves it partly filled, with Pd₄)", "on_the_relaxed_bare_face": "each element's outermost atom lies at a depth of 0.0 Å for Se and 0.7 Å for Pd", "note": "The lattice lengths are the unstrained crystal's, and the bare levels the strained film's.", "hse06_gap_eV": 0.91, "r2scan_rvv10_gap_without_spin_orbit_coupling_eV": 0.36, "spin_orbit_coupling_included": true, "bare_ionisation_energy_eV": 6.15, "bare_electron_affinity_eV": 5.24}, "fit": "1 cell of PdSe(001) on 5 of Cu₂WS₄(001), with [010] along [120], in 145.7 Å² and 308 atoms; the film is strained by +3.6% and +3.6% in the plane and −4.3% along its normal", "values": {"valence_offset_eV": 1.02, "conduction_offset_eV": -0.37, "work_of_separation_J_per_m2": 0.38, "shortest_distance_across_A": 2.34, "interface_dipole_eV": 0.85, "alignment": "straddling (type I), with the lower conduction edge in PdSe and the higher valence edge in PdSe"}, "standard_errors": {}, "definitions": {"valence_offset_eV": "The film's valence edge less the substrate's.", "conduction_offset_eV": "The film's conduction edge less the substrate's.", "work_of_separation_J_per_m2": "The energy to part the interface into two relaxed slabs, with the film still strained.", "shortest_distance_across_A": "The shortest distance between an atom of the substrate and one of the film.", "interface_dipole_eV": "How far joining raises the film's levels against the substrate's, from where a common vacuum level puts them."}, "search": ["the learned potential PET-MAD, with D3's dispersion, relaxed 32 placings, and has a work of separation of 0.46 J/m² for this one", "Cu₂WS₄ ends, before relaxing and in one cell of its face, in S₂, Cu₂W at 1.3 Å, S₂ at 2.6 Å", "PdSe ends, before relaxing and in one cell of its face, in Pd₄, Pd₄Se₈ at 1.7 Å, Se₄ at 1.9 Å (the cut goes through a plane of Pd₈, and leaves it partly filled, with Pd₄)"], "other_endings": [], "bonding": "shortest distance across 2.34 Å (Pd–S, the film's atom first); contacts within 1.17 times their covalent radii and 0.7 Å of both atoms' shortest: Pd–S 4.1 per nm² at 2.34–2.52 Å, Pd–W 1.4 per nm² at 2.79 Å", "structure": {"cell_A": [[5.397, 10.795, 0.0], [-10.795, 5.397, 0.0], [0.0, 0.0, 56.0]], "symbols": "S S Cu Cu W S S S S Cu Cu W S S S S Cu Cu W S S S S Cu Cu W S S S S Cu Cu W S S S S Cu Cu W S S S S Cu Cu W S S S S Cu Cu W S S S S Cu Cu W S S S S Cu Cu W S S S S Cu Cu W S S S S Cu Cu W S S S S Cu Cu W S S S S Cu Cu W S S S S Cu Cu W S S S S Cu Cu W S S S S Cu Cu W S S S S Cu Cu W S S S S Cu Cu W S S S S Cu Cu W S S Pd Pd Pd Pd Se Se Se Se Pd Pd Pd Pd Se Se Se Se Se Se Se Se Pd Pd Pd Pd Pd Pd Pd Pd Se Se Se Se Pd Pd Pd Pd Se Se Se Se Se Se Se Se Pd Pd Pd Pd Pd Pd Pd Pd Se Se Se Se Pd Pd Pd Pd Se Se Se Se Se Se Se Se Pd Pd Pd Pd Pd Pd Pd Pd Se Se Se Se Pd Pd Pd Pd Se Se Se Se Se Se Se Se Pd Pd Pd Pd Pd Pd Pd Pd Se Se Se Se Pd Pd Pd Pd Se Se Se Se Se Se Se Se Pd Pd Pd Pd Pd Pd Pd Pd Se Se Se Se Pd Pd Pd Pd Se Se Se Se Se Se Se Se Pd Pd Pd Pd Pd Pd Pd Pd Se Se Se Se Pd Pd Pd Pd Se Se Se Se Se Se Se Se Pd Pd Pd Pd", "substrate_atoms": 140, "positions_from_the_learned_potential_A": [[-1.41, 9.38, 7.1], [-3.99, 6.81, 7.1], [-5.4, 8.09, 8.41], [-2.7, 5.4, 8.4], [-2.7, 8.1, 8.39], [-3.99, 9.38, 9.69], [-1.42, 6.81, 9.69], [-4.11, 6.69, 12.22], [-1.29, 9.51, 12.22], [-2.7, 5.4, 13.51], [-5.4, 8.1, 13.51], [-5.4, 5.4, 13.51], [-1.29, 6.69, 14.8], [-4.11, 9.51, 14.8], [-1.41, 9.38, 17.27], [-3.99, 6.81, 17.27], [-5.4, 8.1, 18.56], [-2.7, 5.4, 18.56], [-2.7, 8.1, 18.56], [-3.99, 9.38, 19.85], [-1.41, 6.81, 19.85], [-4.02, 6.69, 22.45], [-1.28, 9.43, 22.45], [-2.66, 5.39, 23.78], [-5.31, 8.1, 23.69], [-5.38, 5.39, 23.65], [-1.17, 6.62, 25.06], [-4.09, 9.51, 25.04], [-6.81, 3.99, 7.1], [-3.99, 12.2, 7.1], [-5.4, 13.49, 8.41], [-2.7, 10.8, 8.4], [-2.7, 13.49, 8.39], [-3.99, 14.78, 9.69], [-1.42, 12.2, 9.69], [-4.11, 12.08, 12.22], [-6.69, 4.11, 12.22], [-2.7, 10.79, 13.51], [-5.4, 13.49, 13.51], [-5.4, 10.79, 13.51], [-1.29, 12.08, 14.8], [-4.11, 14.9, 14.8], [-6.81, 3.99, 17.27], [-3.99, 12.21, 17.27], [-5.4, 13.49, 18.56], [-2.7, 10.79, 18.56], [-2.7, 13.49, 18.56], [-3.99, 14.78, 19.85], [-1.41, 12.21, 19.85], [-4.04, 12.06, 22.41], [-6.62, 4.1, 22.34], [-2.66, 10.76, 23.74], [-5.4, 13.48, 23.6], [-5.33, 10.8, 23.71], [-1.24, 12.05, 25.02], [-4.09, 14.9, 24.85], [-6.81, 9.38, 7.1], [-9.39, 6.81, 7.1], [0.0, 2.69, 8.41], [-8.1, 5.4, 8.4], [-8.1, 8.1, 8.39], [1.41, 3.98, 9.69], [-6.81, 6.81, 9.69], [-9.51, 6.69, 12.22], [-6.69, 9.51, 12.22], [-8.1, 5.4, 13.51], [-0.0, 2.7, 13.51], [0.0, 0.0, 13.51], [-6.69, 6.69, 14.8], [1.29, 4.11, 14.8], [-6.81, 9.38, 17.27], [-9.38, 6.81, 17.27], [-0.0, 2.7, 18.56], [-8.1, 5.4, 18.56], [-8.1, 8.1, 18.56], [1.41, 3.99, 19.85], [-6.81, 6.81, 19.85], [-9.52, 6.67, 22.24], [-6.62, 9.51, 22.41], [-8.08, 5.41, 23.52], [-0.0, 2.67, 23.56], [5.39, 10.79, 23.54], [-6.75, 6.72, 24.89], [1.43, 3.96, 24.84], [3.99, 9.38, 7.1], [1.41, 6.81, 7.1], [0.0, 8.09, 8.41], [2.7, 5.4, 8.4], [2.7, 8.1, 8.39], [1.41, 9.38, 9.69], [-6.81, 12.2, 9.69], [1.29, 6.69, 12.22], [4.11, 9.51, 12.22], [2.7, 5.4, 13.51], [-0.0, 8.1, 13.51], [-0.0, 5.4, 13.51], [-6.69, 12.08, 14.8], [1.29, 9.51, 14.8], [3.99, 9.38, 17.27], [1.41, 6.81, 17.27], [0.0, 8.1, 18.56], [2.7, 5.4, 18.56], [2.7, 8.1, 18.56], [1.41, 9.38, 19.85], [-6.81, 12.21, 19.85], [1.35, 6.68, 22.39], [4.09, 9.47, 22.31], [-8.01, 10.83, 23.68], [0.08, 8.06, 23.7], [0.07, 5.35, 23.64], [-6.6, 12.13, 25.03], [1.35, 9.49, 24.96], [-1.41, 3.99, 7.1], [1.41, 12.2, 7.1], [0.0, 13.49, 8.41], [2.7, 10.8, 8.4], [-2.7, 2.7, 8.39], [-3.99, 3.98, 9.69], [-1.42, 1.41, 9.69], [1.29, 12.08, 12.22], [-1.29, 4.11, 12.22], [2.7, 10.79, 13.51], [-5.4, 2.7, 13.51], [-0.0, 10.79, 13.51], [-1.29, 1.29, 14.8], [-4.11, 4.11, 14.8], [-1.41, 3.99, 17.27], [1.41, 12.21, 17.27], [0.0, 13.49, 18.56], [2.7, 10.79, 18.56], [-2.7, 2.7, 18.56], [-3.99, 3.99, 19.85], [-1.41, 1.41, 19.85], [1.27, 12.07, 22.37], [-1.31, 4.13, 22.38], [2.71, 10.77, 23.62], [-0.0, 13.48, 23.69], [0.02, 10.76, 23.69], [-1.26, 1.27, 24.87], [-4.14, 4.08, 25.05], [-5.4, 5.87, 47.69], [-2.76, 4.84, 48.06], [-7.27, 4.1, 48.9], [1.35, 6.26, 48.64], [-1.86, 2.6, 48.21], [-4.35, 7.92, 48.24], [2.62, 8.14, 47.97], [-3.38, 13.19, 48.26], [-1.03, 12.34, 47.9], [0.37, 1.8, 47.7], [0.15, 8.77, 47.89], [-6.76, 8.48, 47.9], [-8.07, 6.28, 48.01], [1.03, 11.02, 48.37], [1.7, 3.87, 48.35], [-1.92, 10.11, 48.29], [-4.9, 3.62, 48.58], [-1.01, 6.54, 48.1], [-5.77, 10.75, 48.14], [4.83, 10.36, 47.98], [-3.67, 2.77, 46.51], [-2.98, 6.99, 46.41], [-4.69, 14.26, 46.46], [-7.21, 11.85, 46.47], [2.7, 10.57, 46.6], [-3.84, 10.04, 46.66], [-7.41, 4.67, 46.29], [0.27, 4.91, 46.55], [-1.18, 6.1, 44.92], [-5.62, 3.38, 45.0], [4.52, 10.02, 44.94], [-5.81, 10.34, 45.06], [-0.03, 8.34, 44.79], [-6.96, 8.14, 44.81], [-1.29, 11.94, 44.84], [0.18, 1.5, 44.74], [1.47, 3.63, 44.86], [-2.2, 9.6, 44.85], [-8.3, 6.07, 44.61], [0.87, 10.66, 44.88], [-4.77, 6.94, 44.66], [-2.08, 2.56, 44.64], [-3.53, 13.02, 44.66], [2.17, 7.23, 44.63], [-5.08, 4.98, 43.14], [-1.71, 4.49, 43.14], [3.5, 8.64, 43.14], [-4.89, 11.62, 43.14], [-3.1, 14.94, 43.14], [1.71, 5.31, 43.14], [2.09, 11.85, 43.14], [-3.49, 8.41, 43.14], [-2.05, 2.56, 41.61], [-4.74, 6.91, 41.61], [2.16, 7.22, 41.61], [-3.55, 13.04, 41.61], [-1.31, 11.94, 41.46], [0.19, 1.42, 41.46], [-0.09, 8.32, 41.46], [-6.98, 8.04, 41.46], [-8.28, 5.91, 41.47], [0.83, 10.64, 41.45], [1.49, 3.55, 41.47], [-2.22, 9.62, 41.45], [-5.57, 3.38, 41.31], [-1.22, 6.08, 41.31], [-5.89, 10.29, 41.31], [4.49, 9.97, 41.3], [-3.64, 3.05, 39.78], [-3.15, 6.42, 39.78], [-4.87, 14.03, 39.78], [-7.31, 11.63, 39.78], [2.58, 10.42, 39.78], [-3.98, 9.83, 39.78], [-7.07, 4.64, 39.78], [0.28, 4.83, 39.78], [-1.22, 6.08, 38.25], [-5.57, 3.38, 38.25], [4.49, 9.97, 38.25], [-5.89, 10.28, 38.25], [-0.09, 8.32, 38.1], [-6.98, 8.04, 38.09], [-1.3, 11.94, 38.1], [0.19, 1.42, 38.1], [1.49, 3.55, 38.09], [-2.22, 9.62, 38.1], [-8.28, 5.91, 38.09], [0.83, 10.64, 38.1], [-4.74, 6.91, 37.94], [-2.04, 2.56, 37.95], [-3.55, 13.04, 37.94], [2.16, 7.22, 37.94], [-5.08, 4.98, 36.41], [-1.71, 4.49, 36.41], [3.5, 8.64, 36.42], [-4.89, 11.62, 36.42], [-3.1, 14.94, 36.41], [1.71, 5.31, 36.41], [2.09, 11.85, 36.42], [-3.49, 8.41, 36.42], [-2.05, 2.56, 34.89], [-4.74, 6.91, 34.88], [2.16, 7.22, 34.89], [-3.55, 13.04, 34.89], [-1.31, 11.94, 34.73], [0.19, 1.42, 34.74], [-0.09, 8.32, 34.73], [-6.98, 8.04, 34.74], [-8.28, 5.91, 34.74], [0.83, 10.64, 34.73], [1.49, 3.55, 34.74], [-2.22, 9.62, 34.73], [-5.57, 3.38, 34.58], [-1.22, 6.08, 34.58], [-5.89, 10.29, 34.58], [4.49, 9.97, 34.58], [-3.64, 3.05, 33.05], [-3.15, 6.42, 33.05], [-4.87, 14.03, 33.05], [-7.31, 11.63, 33.05], [2.58, 10.42, 33.05], [-3.98, 9.83, 33.06], [-7.07, 4.64, 33.05], [0.28, 4.83, 33.05], [-1.23, 6.08, 31.55], [-5.55, 3.4, 31.55], [4.47, 9.93, 31.52], [-5.91, 10.25, 31.58], [-0.1, 8.3, 31.35], [-7.01, 8.03, 31.37], [-1.27, 11.96, 31.36], [0.18, 1.35, 31.34], [1.45, 3.49, 31.4], [-2.22, 9.66, 31.35], [-8.27, 5.86, 31.31], [0.84, 10.61, 31.36], [-4.72, 7.01, 31.21], [-2.05, 2.5, 31.25], [-3.53, 13.05, 31.25], [2.12, 7.14, 31.23], [-5.13, 5.06, 29.78], [-1.67, 4.45, 29.79], [3.43, 8.59, 29.72], [-4.86, 11.54, 29.79], [-2.98, 14.87, 29.61], [1.65, 5.21, 29.71], [2.1, 11.82, 29.66], [-3.54, 8.58, 29.58], [-2.17, 2.64, 28.16], [-4.86, 6.98, 28.16], [2.17, 7.1, 28.16], [-3.58, 12.88, 28.13], [-1.27, 11.92, 28.2], [-0.08, 1.38, 28.31], [-0.02, 8.35, 28.39], [-7.11, 8.07, 28.24], [-7.91, 5.71, 27.83], [0.82, 10.64, 27.96], [1.29, 3.49, 28.05], [-2.07, 9.59, 27.9], [-5.33, 3.28, 28.1], [-1.3, 6.2, 28.15], [-5.71, 10.1, 28.03], [4.1, 10.05, 27.89], [-4.4, 15.03, 27.19], [-6.18, 12.53, 27.45], [-5.97, 4.96, 26.41], [0.12, 5.09, 26.44]], "relaxed_positions_A": [[-1.41, 9.38, 7.1], [-3.99, 6.81, 7.1], [-5.4, 8.09, 8.41], [-2.7, 5.4, 8.4], [-2.7, 8.1, 8.39], [-3.99, 9.38, 9.69], [-1.42, 6.81, 9.69], [-4.11, 6.69, 12.22], [-1.29, 9.51, 12.22], [-2.7, 5.4, 13.51], [-5.4, 8.1, 13.51], [-5.4, 5.4, 13.51], [-1.29, 6.69, 14.8], [-4.11, 9.51, 14.8], [-1.41, 9.38, 17.27], [-3.99, 6.81, 17.27], [-5.4, 8.1, 18.56], [-2.7, 5.4, 18.56], [-2.7, 8.1, 18.56], [-3.99, 9.38, 19.85], [-1.41, 6.81, 19.85], [-4.02, 6.71, 22.44], [-1.29, 9.43, 22.42], [-2.65, 5.38, 23.74], [-5.33, 8.11, 23.72], [-5.38, 5.39, 23.61], [-1.18, 6.61, 25.02], [-4.1, 9.54, 25.03], [-6.81, 3.99, 7.1], [-3.99, 12.2, 7.1], [-5.4, 13.49, 8.41], [-2.7, 10.8, 8.4], [-2.7, 13.49, 8.39], [-3.99, 14.78, 9.69], [-1.42, 12.2, 9.69], [-4.11, 12.08, 12.22], [-6.69, 4.11, 12.22], [-2.7, 10.79, 13.51], [-5.4, 13.49, 13.51], [-5.4, 10.79, 13.51], [-1.29, 12.08, 14.8], [-4.11, 14.9, 14.8], [-6.81, 3.99, 17.27], [-3.99, 12.21, 17.27], [-5.4, 13.49, 18.56], [-2.7, 10.79, 18.56], [-2.7, 13.49, 18.56], [-3.99, 14.78, 19.85], [-1.41, 12.21, 19.85], [-4.03, 12.08, 22.38], [-6.63, 4.11, 22.29], [-2.66, 10.76, 23.71], [-5.37, 13.5, 23.6], [-5.34, 10.82, 23.68], [-1.23, 12.05, 24.97], [-4.09, 14.94, 24.86], [-6.81, 9.38, 7.1], [-9.39, 6.81, 7.1], [0.0, 2.69, 8.41], [-8.1, 5.4, 8.4], [-8.1, 8.1, 8.39], [1.41, 3.98, 9.69], [-6.81, 6.81, 9.69], [-9.51, 6.69, 12.22], [-6.69, 9.51, 12.22], [-8.1, 5.4, 13.51], [0.0, 2.7, 13.51], [0.0, 0.0, 13.51], [-6.69, 6.69, 14.8], [1.29, 4.11, 14.8], [-6.81, 9.38, 17.27], [-9.38, 6.81, 17.27], [0.0, 2.7, 18.56], [-8.1, 5.4, 18.56], [-8.1, 8.1, 18.56], [1.41, 3.99, 19.85], [-6.81, 6.81, 19.85], [-9.5, 6.7, 22.24], [-6.64, 9.52, 22.42], [-8.09, 5.41, 23.51], [0.01, 2.67, 23.57], [5.41, 10.79, 23.53], [-6.75, 6.69, 24.87], [1.42, 4.0, 24.84], [3.99, 9.38, 7.1], [1.41, 6.81, 7.1], [0.0, 8.09, 8.41], [2.7, 5.4, 8.4], [2.7, 8.1, 8.39], [1.41, 9.38, 9.69], [-6.81, 12.2, 9.69], [1.29, 6.69, 12.22], [4.11, 9.51, 12.22], [2.7, 5.4, 13.51], [0.0, 8.1, 13.51], [0.0, 5.4, 13.51], [-6.69, 12.08, 14.8], [1.29, 9.51, 14.8], [3.99, 9.38, 17.27], [1.41, 6.81, 17.27], [0.0, 8.1, 18.56], [2.7, 5.4, 18.56], [2.7, 8.1, 18.56], [1.41, 9.38, 19.85], [-6.81, 12.21, 19.85], [1.37, 6.71, 22.39], [4.09, 9.47, 22.3], [-8.01, 10.86, 23.71], [0.08, 8.08, 23.71], [0.08, 5.37, 23.61], [-6.57, 12.15, 25.03], [1.35, 9.53, 24.94], [-1.41, 3.99, 7.1], [1.41, 12.2, 7.1], [0.0, 13.49, 8.41], [2.7, 10.8, 8.4], [-2.7, 2.7, 8.39], [-3.99, 3.98, 9.69], [-1.42, 1.41, 9.69], [1.29, 12.08, 12.22], [-1.29, 4.11, 12.22], [2.7, 10.79, 13.51], [-5.4, 2.7, 13.51], [0.0, 10.79, 13.51], [-1.29, 1.29, 14.8], [-4.11, 4.11, 14.8], [-1.41, 3.99, 17.27], [1.41, 12.21, 17.27], [0.0, 13.49, 18.56], [2.7, 10.79, 18.56], [-2.7, 2.7, 18.56], [-3.99, 3.99, 19.85], [-1.41, 1.41, 19.85], [1.28, 12.07, 22.32], [-1.28, 4.14, 22.35], [2.72, 10.79, 23.59], [-0.02, 13.47, 23.63], [0.02, 10.77, 23.64], [-1.25, 1.27, 24.87], [-4.12, 4.06, 24.96], [-5.43, 5.86, 47.72], [-2.78, 4.83, 48.09], [-7.29, 4.1, 48.93], [1.33, 6.25, 48.67], [-1.88, 2.6, 48.25], [-4.38, 7.92, 48.27], [2.6, 8.13, 48.0], [-3.4, 13.19, 48.29], [-1.06, 12.33, 47.94], [0.35, 1.8, 47.73], [0.13, 8.77, 47.92], [-6.78, 8.47, 47.94], [-8.1, 6.27, 48.04], [1.01, 11.01, 48.4], [1.67, 3.86, 48.38], [-1.95, 10.11, 48.32], [-4.93, 3.62, 48.61], [-1.03, 6.53, 48.13], [-5.79, 10.74, 48.17], [4.8, 10.35, 48.01], [-3.69, 2.76, 46.54], [-3.0, 6.99, 46.44], [-4.71, 14.25, 46.49], [-7.23, 11.84, 46.5], [2.68, 10.57, 46.63], [-3.86, 10.03, 46.69], [-7.43, 4.66, 46.32], [0.25, 4.9, 46.58], [-1.2, 6.1, 44.95], [-5.64, 3.37, 45.03], [4.49, 10.01, 44.97], [-5.83, 10.33, 45.09], [-0.06, 8.33, 44.82], [-6.98, 8.14, 44.84], [-1.31, 11.93, 44.87], [0.16, 1.49, 44.77], [1.45, 3.62, 44.89], [-2.22, 9.59, 44.88], [-8.32, 6.06, 44.64], [0.85, 10.65, 44.91], [-4.79, 6.93, 44.69], [-2.1, 2.55, 44.67], [-3.55, 13.01, 44.69], [2.15, 7.22, 44.66], [-5.1, 4.97, 43.17], [-1.73, 4.48, 43.17], [3.48, 8.64, 43.17], [-4.92, 11.61, 43.17], [-3.12, 14.94, 43.17], [1.69, 5.31, 43.17], [2.07, 11.85, 43.17], [-3.51, 8.4, 43.17], [-2.07, 2.55, 41.64], [-4.77, 6.9, 41.64], [2.14, 7.21, 41.64], [-3.57, 13.03, 41.65], [-1.33, 11.93, 41.49], [0.17, 1.42, 41.49], [-0.11, 8.31, 41.49], [-7.01, 8.03, 41.5], [-8.3, 5.9, 41.5], [0.8, 10.64, 41.48], [1.47, 3.54, 41.5], [-2.24, 9.61, 41.48], [-5.59, 3.37, 41.34], [-1.24, 6.07, 41.34], [-5.91, 10.28, 41.34], [4.47, 9.96, 41.34], [-3.67, 3.04, 39.81], [-3.17, 6.41, 39.81], [-4.9, 14.02, 39.81], [-7.33, 11.62, 39.81], [2.56, 10.41, 39.81], [-4.0, 9.83, 39.81], [-7.09, 4.64, 39.81], [0.26, 4.82, 39.81], [-1.24, 6.07, 38.28], [-5.59, 3.38, 38.28], [4.47, 9.97, 38.28], [-5.91, 10.28, 38.28], [-0.11, 8.31, 38.13], [-7.01, 8.03, 38.12], [-1.33, 11.93, 38.13], [0.17, 1.42, 38.13], [1.47, 3.55, 38.12], [-2.24, 9.61, 38.13], [-8.3, 5.9, 38.12], [0.8, 10.63, 38.13], [-4.77, 6.9, 37.98], [-2.07, 2.55, 37.98], [-3.57, 13.03, 37.97], [2.14, 7.21, 37.97], [-5.1, 4.97, 36.44], [-1.73, 4.48, 36.44], [3.48, 8.64, 36.45], [-4.92, 11.61, 36.45], [-3.12, 14.94, 36.44], [1.69, 5.31, 36.45], [2.07, 11.85, 36.45], [-3.51, 8.4, 36.45], [-2.07, 2.55, 34.92], [-4.77, 6.9, 34.91], [2.14, 7.21, 34.92], [-3.57, 13.03, 34.92], [-1.33, 11.93, 34.76], [0.17, 1.42, 34.77], [-0.11, 8.31, 34.76], [-7.01, 8.03, 34.77], [-8.3, 5.9, 34.77], [0.8, 10.64, 34.76], [1.47, 3.54, 34.77], [-2.24, 9.61, 34.76], [-5.59, 3.37, 34.61], [-1.24, 6.07, 34.61], [-5.91, 10.28, 34.61], [4.47, 9.96, 34.61], [-3.67, 3.04, 33.08], [-3.17, 6.41, 33.08], [-4.9, 14.02, 33.08], [-7.33, 11.62, 33.08], [2.56, 10.41, 33.08], [-4.0, 9.83, 33.09], [-7.09, 4.64, 33.08], [0.26, 4.82, 33.08], [-1.25, 6.07, 31.56], [-5.57, 3.42, 31.55], [4.44, 9.93, 31.53], [-5.93, 10.23, 31.59], [-0.12, 8.3, 31.36], [-7.03, 8.0, 31.37], [-1.29, 11.96, 31.38], [0.15, 1.36, 31.33], [1.44, 3.48, 31.4], [-2.23, 9.65, 31.36], [-8.3, 5.84, 31.32], [0.82, 10.62, 31.38], [-4.73, 7.03, 31.21], [-2.09, 2.51, 31.23], [-3.56, 13.03, 31.24], [2.09, 7.1, 31.24], [-5.09, 5.09, 29.75], [-1.76, 4.47, 29.75], [3.35, 8.59, 29.74], [-4.85, 11.47, 29.78], [-3.0, 14.84, 29.61], [1.63, 5.19, 29.7], [2.04, 11.84, 29.65], [-3.52, 8.59, 29.58], [-2.29, 2.67, 28.1], [-4.88, 7.07, 28.14], [2.11, 7.09, 28.17], [-3.59, 12.88, 28.12], [-1.26, 11.93, 28.08], [-0.21, 1.36, 28.23], [-0.07, 8.34, 28.29], [-7.16, 8.08, 28.14], [-7.81, 5.66, 27.83], [0.8, 10.64, 27.93], [1.2, 3.46, 28.03], [-2.1, 9.6, 27.84], [-5.31, 3.3, 28.07], [-1.42, 6.22, 28.09], [-5.81, 10.16, 27.96], [4.06, 9.94, 27.82], [-4.38, 15.18, 27.2], [-6.21, 12.59, 27.48], [-5.89, 4.97, 26.32], [0.05, 5.1, 26.39]], "largest_force_eV_per_A": 0.051}, "notes_on_the_results": {"warnings": ["Alone, the slab of PdSe has states deep in its gap, as a face that isn't fully reconstructed does. Its bare levels, the dipole and the work may therefore be far from a real surface's, and so may the line-up where the crystals hardly bond.", "The joined cell has next to no gap in r²SCAN, so the offsets depend on how the states there are filled.", "The joined cell has rearranged, moving an atom of Pd in PdSe by 1.9 Å, and another search could end elsewhere.", "Alone, the slab of PdSe has rearranged, moving an atom of Pd by 3.1 Å. Its bare levels are that slab's, and the work is measured against it."]}, "run_times": ["structure search with the learned potential PET-MAD and D3 (308 atoms): 1,353 s on 16 vCPUs (AMD EPYC).", "r²SCAN+rVV10 potentials and edges of a bulk crystal in our DFT code, 2 runs (7 to 48 atoms): 9 to 15 s each on 16 vCPUs (AMD EPYC).", "HSE06 band edges of a bulk crystal in our DFT code (7 atoms): 12 s on 16 vCPUs (AMD EPYC).", "HSE06 band edges of a bulk crystal in our DFT code (48 atoms): 32 s on 60 vCPUs (AMD EPYC).", "r²SCAN+rVV10 relaxation of a slab in our DFT code (308 atoms): 2,757 s on 60 vCPUs (AMD EPYC).", "r²SCAN+rVV10 single point of a slab in our DFT code (308 atoms): 386 s on 60 vCPUs (AMD EPYC).", "r²SCAN+rVV10 relaxation of a slab in our DFT code, 2 runs (140 to 168 atoms): 254 to 708 s each on 16 vCPUs (AMD EPYC, Intel Xeon).", "r²SCAN+rVV10 single point of a slab in our DFT code, 2 runs (140 to 168 atoms): 121 to 221 s each on 16 vCPUs (AMD EPYC).", "r²SCAN+rVV10 relaxation of a slab in our DFT code, with no result as it stopped with an error, 2 runs: 564 to 731 s each on 16 vCPUs (Intel Xeon).", "r²SCAN+rVV10 single point of a slab in our DFT code, with no result as it stopped with an error, 2 runs: 655 to 719 s each on 16 vCPUs (AMD EPYC, Intel Xeon)."]}